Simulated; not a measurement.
{"series": "Ordered monolayers: R–PO(OH)₂ → RPO₃H* + ½ H₂; bare Pd(111); 5.09 molecules per nm²", "what_changes": "the tail", "about": "These values are gathered from the members' own records, and the series may have further members that aren't given here. A pair of members is compared in the methods that have both. The methods disagree on it if two put it in opposite orders, each by more than any stated margin, and it's otherwise too close to tell if one is within that margin. Signs are counted likewise. A percentage is null where the mean size is within the margin. Agreement between methods doesn't show that they're right.", "quantities": [{"quantity": "the energy of the equation, per molecule, in eV", "methods_and_checks": ["Plane-wave PAW DFT in VASP 6.6.1, at 0 K with no vibrations. rev-vdW-DF2 relaxed the structures, and r²SCAN+rVV10, optB88-vdW and BEEF-vdW are single points on those. These calculations missed our marks against measured monolayers, as their changes of work function are off by 69 to 87%, mostly too negative, and their energies are unchecked. A second, harder search of 55 random layers found a packing over 0.1 eV lower for 3 of them, by up to 0.3 eV (16%). It moved their changes of work function, which depend strongly on the packing, by about 0.14 eV (12%) on average, and by up to 1.6 eV."], "members": [{"member": "R = butyl", "rev-vdW-DF2": -1.11, "r²SCAN+rVV10": -1.38, "optB88-vdW": -1.36, "BEEF-vdW": -0.39}, {"member": "R = phenyl", "note": "A run with spin in rev-vdW-DF2, on the relaxations' k-points, kept 4.6 μB a cell, which the values leave out.", "rev-vdW-DF2": -1.21, "r²SCAN+rVV10": -1.52, "optB88-vdW": -1.47, "BEEF-vdW": -0.38}, {"member": "R = octyl", "rev-vdW-DF2": -1.42, "r²SCAN+rVV10": -1.7, "optB88-vdW": -1.82, "BEEF-vdW": -0.59}, {"member": "R = dodecyl", "rev-vdW-DF2": -1.73, "r²SCAN+rVV10": -2.02, "optB88-vdW": -2.28, "BEEF-vdW": -0.77}, {"member": "R = octadecyl", "rev-vdW-DF2": -2.2, "r²SCAN+rVV10": -2.49, "optB88-vdW": -2.96, "BEEF-vdW": -1.06}], "agreement": {"margin": 0.1, "all methods": {"on_each_member's_sign": {"agree": 5, "disagree": 0}, "on_each_pair's_order": {"agree": 9, "disagree": 0, "too_close_to_tell": 1}}, "r²SCAN+rVV10 against rev-vdW-DF2": {"on_each_member's_sign": {"agree": 5, "disagree": 0}, "on_each_pair's_order": {"agree": 9, "disagree": 0, "too_close_to_tell": 1}, "mean_difference": -0.288, "mean_absolute_difference_as_percent_of_the_mean_size": 18.8, "mean_absolute_difference_in_changes_between_members_as_percent_of_their_mean_size": 3.3}, "optB88-vdW against rev-vdW-DF2": {"on_each_member's_sign": {"agree": 5, "disagree": 0}, "on_each_pair's_order": {"agree": 9, "disagree": 0, "too_close_to_tell": 1}, "mean_difference": -0.444, "mean_absolute_difference_as_percent_of_the_mean_size": 28.9, "mean_absolute_difference_in_changes_between_members_as_percent_of_their_mean_size": 48.5}, "BEEF-vdW against rev-vdW-DF2": {"on_each_member's_sign": {"agree": 5, "disagree": 0}, "on_each_pair's_order": {"agree": 9, "disagree": 0, "too_close_to_tell": 1}, "mean_difference": 0.896, "mean_absolute_difference_as_percent_of_the_mean_size": 58.4, "mean_absolute_difference_in_changes_between_members_as_percent_of_their_mean_size": 35.9}}}, {"quantity": "the change of work function, in eV", "methods_and_checks": ["Plane-wave PAW DFT in VASP 6.6.1, at 0 K with no vibrations. rev-vdW-DF2 relaxed the structures, and r²SCAN+rVV10, optB88-vdW and BEEF-vdW are single points on those. These calculations missed our marks against measured monolayers, as their changes of work function are off by 69 to 87%, mostly too negative, and their energies are unchecked. A second, harder search of 55 random layers found a packing over 0.1 eV lower for 3 of them, by up to 0.3 eV (16%). It moved their changes of work function, which depend strongly on the packing, by about 0.14 eV (12%) on average, and by up to 1.6 eV."], "members": [{"member": "R = butyl", "rev-vdW-DF2": -1.71, "r²SCAN+rVV10": -1.57, "optB88-vdW": -1.67, "BEEF-vdW": -1.46}, {"member": "R = phenyl", "note": "A run with spin in rev-vdW-DF2, on the relaxations' k-points, kept 4.6 μB a cell, which the values leave out.", "rev-vdW-DF2": -1.95, "r²SCAN+rVV10": -1.83, "optB88-vdW": -1.92, "BEEF-vdW": -1.71}, {"member": "R = octyl", "rev-vdW-DF2": -1.66, "r²SCAN+rVV10": -1.53, "optB88-vdW": -1.62, "BEEF-vdW": -1.41}, {"member": "R = dodecyl", "rev-vdW-DF2": -1.69, "r²SCAN+rVV10": -1.55, "optB88-vdW": -1.67, "BEEF-vdW": -1.45}, {"member": "R = octadecyl", "rev-vdW-DF2": -1.66, "r²SCAN+rVV10": -1.53, "optB88-vdW": -1.65, "BEEF-vdW": -1.42}], "agreement": {"margin": 0.3, "all methods": {"on_each_member's_sign": {"agree": 5, "disagree": 0}, "on_each_pair's_order": {"agree": 0, "disagree": 0, "too_close_to_tell": 10}}, "r²SCAN+rVV10 against rev-vdW-DF2": {"on_each_member's_sign": {"agree": 5, "disagree": 0}, "on_each_pair's_order": {"agree": 0, "disagree": 0, "too_close_to_tell": 10}, "mean_difference": 0.132, "mean_absolute_difference_as_percent_of_the_mean_size": 7.6, "mean_absolute_difference_in_changes_between_members_as_percent_of_their_mean_size": null}, "optB88-vdW against rev-vdW-DF2": {"on_each_member's_sign": {"agree": 5, "disagree": 0}, "on_each_pair's_order": {"agree": 0, "disagree": 0, "too_close_to_tell": 10}, "mean_difference": 0.028, "mean_absolute_difference_as_percent_of_the_mean_size": 1.6, "mean_absolute_difference_in_changes_between_members_as_percent_of_their_mean_size": null}, "BEEF-vdW against rev-vdW-DF2": {"on_each_member's_sign": {"agree": 5, "disagree": 0}, "on_each_pair's_order": {"agree": 0, "disagree": 0, "too_close_to_tell": 10}, "mean_difference": 0.244, "mean_absolute_difference_as_percent_of_the_mean_size": 14.1, "mean_absolute_difference_in_changes_between_members_as_percent_of_their_mean_size": null}}}]}